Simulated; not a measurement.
{"series": "Thermal ALD from MoF6 and Al(CH3)3", "what_changes": "the film or its face", "about": "These values are gathered from the members' own records, and the series may have further members that aren't given here. A pair of members is compared in the methods that have both. The methods disagree on it if two put it in opposite orders, each by more than any stated margin, and it's otherwise too close to tell if one is within that margin. Signs are counted likewise. A percentage is null where the mean size is within the margin. Agreement between methods doesn't show that they're right.", "quantities": [{"quantity": "the width of the film's window of self-limited growth up to 400 °C, in K (25 for each temperature in it)", "methods_and_checks": ["Our own mean-field simulations of thermal ALD on one face of the film, every 25 °C from 50 to 650 °C, with rate constants from plane-wave DFT: rev-vdW-DF2's structures and vibrations, and each functional's single points. Doses are 10 Pa of the precursor for 2 s and 100 Pa of each co-reactant for 10 s. optB88-vdW is close kin to rev-vdW-DF2, and RPBE has no dispersion, which can give a molecule a false barrier to landing. The model has only the film's own surface and buries free carbon only where a quantity says so, so it can miss the decomposition that ends a real window. It assumes that by-products never return, so that an uphill cycle can run, that a dose of Si or B limits itself, and that just one layer of a compound film can react in a cycle, and mixes freely. It also assumes that H and a co-reactant's own species don't crowd the precursor's, though in DFT's layers they do. Many windows rest on that, so a note gives rev-vdW-DF2's value with shared crowding where it differs. Each cycle has its own list of steps, whose choice can change a carbon-bearing precursor's growth hundreds of times, and decide whether there is any. A full layer can jam, since a step's products need their whole size in it, which can give a false lack of growth. Growth can be very sensitive to those sizes: making one residue 7% smaller cut one cycle's a hundredfold, and giving fragments that differ only in H their own sizes, in place of one, moved some onsets by over 200 K, in several functionals alike. Growth counts as the film's where it's near its composition, the precursor doesn't go on depositing with its residues, and no one foreign solid stays favoured, with over one atom a nm² of its foreign elements on the face, through all the doses (in unlimited growth, the precursor's) of the last cycle, or of most of the last ones where they swing. One usually is after some dose, so a real film may be impure. Growth doesn't count as self-limited where a longer dose of the precursor, or of a co-reactant with Al or Zn, was found to raise the deposit steeply, to several layers. All four functionals put every checked deposition from a halide, a carbonyl or RuO4 too far uphill, by about half of its enthalpy's mean size, so a lack of growth, or etching, may be false even where they agree. This model missed our pass mark against published processes (70% of each outcome right, and temperatures within 50 K, better than guessing their median and 75% in order). So did an earlier version, whose cases guided its changes. It ran at its own doses, on flat faces, and is fitted to no case, but wasn't built blind to any. Growth counted, self-limited or not, at any temperature that the paper tried, unless one foreign solid stayed favoured. The figures are rev-vdW-DF2's. Its new cases are too few for a pass. Of 6 processes that grew the metal, it grew it in 3, but all of those are just old cases with one more dose. In 6 that grew an oxide or a nitride, it grew no metal, but nothing else either. For 7 precursors, its temperatures of decomposition were a mean 219 K from the published ones (42% of the absolute temperature; +162 K with its sign), or 120 K (23%; +40 K) if their carbon can become graphite, against 85 K for guessing their median. Many of the published ones are only upper bounds, and one is disputed. On the old cases, which are no test of the changes, it grew the metal in 19 of the 24 that did (RPBE in 4, and rev-vdW-DF2 in 2 if every adsorbate crowds every other), and wrongly in 3 of the 11 that didn't. It was off by 78 K (16%; +58 K) in 18 lowest reported temperatures of growth, against 47 K for guessing, and by 267 K (50%; +255 K) in 8 of decomposition, or 126 K (24%; +37 K) with graphite, against 86 K. Temperatures outside 50 to 650 °C count as those ends, and without graphite 9 of the 15 precursors didn't decompose below 650 °C. Most of the processes that grew the metal burn the ligands of Ru, Rh or Ir, and none confirms the model's growth from a chloride, or of a silicide or an aluminide. The model also missed our pass mark on published processes for Co, Cu, Ni, Pt, W and four nitrides, with no silicide or aluminide among them. They were listed beforehand, but the model was then changed after runs on closely related cycles, and a few weren't calculated. In rev-vdW-DF2 it grew the metal in 13 of 15 that did (7 if every adsorbate crowds every other, and 4 in RPBE), though two of those were only a Cu precursor's own decomposition. The count stayed at 13 until more of nitrogen's steps were added, which made it 14, but that came after these results had been seen, so the gain is no test. It grew the metal in just 2 of 12 more that had been set aside as poorer tests. It grew a conducting nitride in 2 of 10 that did, and only from 450 °C. Of 28 that gave an oxide, another nitride or nothing, it wrongly grew the conductor in 11 (4 with that crowding), and nothing in 14. With O₂ or O₃ as the only co-reactant, all 12 processes of Co, Cu, Ni and W really gave oxides, but it gave the metal in 7. It was off by a mean 122 K (23% of the absolute temperature; +89 K with its sign) in 11 lowest reported temperatures of growth, most of all on the nitrides, against 79 K for guessing their median. In 11 temperatures of decomposition, many only bounds and none on Cu or Ni, it was off by 264 K (51%; +264 K), or 135 K (26%; +84 K) with graphite, against 66 K. Those figures count as 650 °C the 2 that didn't grow below that, and the 7 that didn't decompose (1 with graphite)."], "members": [{"member": "Mo(110)", "rev-vdW-DF2": 0.0, "r²SCAN+rVV10": 0.0, "optB88-vdW": 0.0, "RPBE": 0.0}, {"member": "Mo(111)", "note": "AlF or AlF3 or MoF5 leaves as fast as its vapour pressure in the model allows at 350 to 400 °C in rev-vdW-DF2; 50 and 425 to 625 °C in r²SCAN+rVV10; 400 to 525 °C in optB88-vdW. That rate is an upper bound, and the pressure can be several powers of ten off, so any etching, onset or end of growth there is unsure. At 375 °C in optB88-vdW the cycles don't settle, but swing, and their mean is given. Such swings need the model's uniform layer, and may not be real. Near or below the simulated amounts of F*, DFT's layers rebuild the face or react, so their saturation is unsure, and a real face may go on reacting.", "rev-vdW-DF2": 0.0, "r²SCAN+rVV10": 0.0, "optB88-vdW": 0.0, "RPBE": 0.0}, {"member": "Mo(321)", "note": "In the model all sites are alike, and each fragment and top has the best place that was found, so on this face every site can act as the step's edge, and the terraces have no paths of their own. AlF or AlF3 or MoF4 leaves as fast as its vapour pressure in the model allows at 425 to 600 °C in r²SCAN+rVV10; 150 °C in optB88-vdW; 175 °C in RPBE. That rate is an upper bound, and the pressure can be several powers of ten off, so any etching, onset or end of growth there is unsure. At 350 °C in optB88-vdW the cycles don't settle, but swing, and their mean is given. Such swings need the model's uniform layer, and may not be real. Up to 400 °C the film is etched as MoF4 in only some functionals (350 to 400 °C in RPBE), so that may be their error. Near or below the simulated amounts of C*, DFT's layers rebuild the face or react, so their saturation is unsure, and a real face may go on reacting.", "rev-vdW-DF2": 0.0, "r²SCAN+rVV10": 0.0, "optB88-vdW": 0.0, "RPBE": 0.0}], "agreement": {"margin": 25.0, "all methods but RPBE": {"on_each_member's_sign": {"agree": 0, "disagree": 0, "too_close_to_tell": 3}, "on_each_pair's_order": {"agree": 0, "disagree": 0, "too_close_to_tell": 3}}, "all methods": {"on_each_member's_sign": {"agree": 0, "disagree": 0, "too_close_to_tell": 3}, "on_each_pair's_order": {"agree": 0, "disagree": 0, "too_close_to_tell": 3}}, "r²SCAN+rVV10 against rev-vdW-DF2": {"on_each_member's_sign": {"agree": 0, "disagree": 0, "too_close_to_tell": 3}, "on_each_pair's_order": {"agree": 0, "disagree": 0, "too_close_to_tell": 3}, "mean_difference": 0.0, "mean_absolute_difference_as_percent_of_the_mean_size": null, "mean_absolute_difference_in_changes_between_members_as_percent_of_their_mean_size": null}, "optB88-vdW against rev-vdW-DF2": {"on_each_member's_sign": {"agree": 0, "disagree": 0, "too_close_to_tell": 3}, "on_each_pair's_order": {"agree": 0, "disagree": 0, "too_close_to_tell": 3}, "mean_difference": 0.0, "mean_absolute_difference_as_percent_of_the_mean_size": null, "mean_absolute_difference_in_changes_between_members_as_percent_of_their_mean_size": null}, "RPBE against rev-vdW-DF2": {"on_each_member's_sign": {"agree": 0, "disagree": 0, "too_close_to_tell": 3}, "on_each_pair's_order": {"agree": 0, "disagree": 0, "too_close_to_tell": 3}, "mean_difference": 0.0, "mean_absolute_difference_as_percent_of_the_mean_size": null, "mean_absolute_difference_in_changes_between_members_as_percent_of_their_mean_size": null}}}]}